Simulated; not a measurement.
{"formula": "La5GdN6", "space_group": "P1", "property": "Bader charges", "method": {"name": "r²SCAN, with Bader's analysis of the density", "program": "our DFT code", "known_error": "In our tests on over 100 crystals, our DFT code's and VASP's mean charges of an element differed by 0.01 e in the median, and by about 0.3 e at most, in perchlorates, where our DFT code's match a calculation with all the electrons."}, "notes": ["A Bader charge is not an oxidation state: in a salt it's usually smaller, and in an alloy it also counts how the atoms share the space.", "Our own script averages the atoms' charges, and gives any maximum of the density on a bond between two like atoms of a non-metal or metalloid to those atoms.", "The remaining notes are on the crystal's structure and ground state.", "r²SCAN can choose the wrong magnetic order, or give one to a crystal that really has none."], "caution": "The crystal's structure or ground state is in some doubt; see the notes after the results.", "structure": {"cell": {"a": 6.463, "b": 6.374, "c": 6.378, "alpha": 72.17, "beta": 60.88, "gamma": 80.92}, "sites": [["La", "1a", 0, 0, 0], ["La", "1a", 0.0056, 0.4977, 0.4978], ["La", "1a", 0.3397, 0.4984, 0.8306], ["La", "1a", 0.3454, 0.0006, 0.3262], ["La", "1a", 0.6724, -0.0046, 0.6664], ["Gd", "1a", 0.6726, 0.4992, 0.1648], ["N", "1a", 0.3357, 0.2135, 0.6163], ["N", "1a", 0.3509, 0.7068, 0.118], ["N", "1a", 0.6671, 0.2253, 0.9511], ["N", "1a", 0.6674, 0.716, 0.4386], ["N", "1a", 0.9817, 0.7056, 0.8036], ["N", "1a", 0.9967, 0.2155, 0.2842]], "relaxed_in": "r²SCAN", "starting_structure": "a guess, made by putting other elements into another crystal's structure, and relaxing or resizing it with learned potentials"}, "values": {"mean_charges_e": {"La": 1.8, "Gd": 1.85, "N": -1.81}, "mean_basin_volumes_Å3": {"La": 20.0, "Gd": 16.4, "N": 17.0}}, "ground_state": {"method": "r²SCAN", "program": "our DFT code", "energy_above_hull_meV_per_atom": 16, "magnetic_order": "ferromagnetic", "kind_of_order_is_decided_in_this_method": false}, "notes_on_the_results": {"notes": ["The remaining notes are on the crystal's structure and ground state.", "The crystal's structure is within 0.1 Å of space group Cm.", "The magnetic order is undecided, since the lowest states are too close to rank with confidence.", "At its size, the gap in r²SCAN is typically 20 to 40% too narrow, by our tests, and can be under half the real one."]}, "run_times": {"this_property": ["Our DFT code, r²SCAN single point with Bader charges (12 atoms, 210 k-points, spin-polarised): 75 s on 16 vCPUs (Intel Xeon)."]}}